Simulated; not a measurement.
{"formula": "Ti3NbGa2", "space_group": "P-3m1", "property": "plasma frequency and Fermi velocity", "method": {"name": "r²SCAN", "program": "The DFT code and BoltzTraP2 26.3.1", "known_error": "In our tests on 28 metals, its plasma frequencies missed the measured ones by 13% in the median and were mostly too high, most of all in the magnets Fe and FeSn, at 1.7 and 2.6 times the measured."}, "notes": ["BoltzTraP2 interpolated the bands from 2134 irreducible k-points. The sums over the Fermi surface are at 300 K, without spin–orbit coupling, averaged over magnetic domains. The plasma frequency is Drude's, unscreened. All electrons are taken to have one mean free path λ, which isn't calculated. Correlations that make electrons heavier are left out.", "These are the figures of the magnetic order that is given, and can change much with that order."], "caution": "The crystal's structure or ground state is in some doubt; see the notes after the results.", "structure": {"cell": {"a": 4.538, "c": 5.419}, "sites": [["Ti", "1a", 0, 0, 0], ["Ti", "2d", "1/3", "2/3", 0.2708], ["Nb", "1b", 0, 0, 0.5], ["Ga", "2d", "1/3", "2/3", 0.7639]], "relaxed_in": "r²SCAN", "starting_structure": "a guess, made by putting other elements into another crystal's structure, and relaxing or resizing it with learned potentials"}, "values": {"plasma_frequency_eV": 2.42, "rms_fermi_velocity_1e5_m_per_s": 2.35, "resistivity_times_mean_free_path_1e-16_ohm_m2": 22.6, "lowest_plasma_frequency_eV": 2.16, "highest_plasma_frequency_eV": 2.87, "resistivity_times_mean_free_path_along_best_axis_1e-16_ohm_m2": 15.7, "resistivity_times_mean_free_path_along_worst_axis_1e-16_ohm_m2": 28.8}, "ground_state": {"method": "r²SCAN", "program": "dft", "energy_above_hull_meV_per_atom": 0, "magnetic_order": "antiferromagnetic"}, "notes_on_the_results": {"notes": ["The plasma frequency is 2.16 eV in the ab plane and 2.87 along c, with a root mean square of 2.42. On their own k-mesh, these sums have 0.65 states per eV and atom at the Fermi level.", "The resistivity times λ is 28.8 × 10⁻¹⁶ Ω m² in the ab plane and 15.7 along c, with a harmonic mean of 22.6.", "The remaining notes are on the crystal's structure and ground state.", "DFT often gives a metal weak moments that the real one lacks, so this one's may not be real."]}, "run_times": {"this_property": ["r²SCAN single point with band energies, 9 runs (12 atoms, 486 k-points, spin-polarised): from 26 s (bands at 112 k-points) to 87 s (bands at 711 k-points) on 16 vCPUs (AMD EPYC), summing to 9.3 min.", "BoltzTraP2, band interpolation and Boltzmann transport, 4 runs (12 atoms, 16 bands): from 3 s (112 irreducible k-points) to 21 s (2,134 irreducible k-points) on 4 vCPUs (Intel Xeon), summing to 34 s.", "Together these used 2.5 vCPU-hours."]}}